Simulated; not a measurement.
{"formula": "Sr3AlN3", "space_group": "P2_1/c", "property": "band gap", "method": {"name": "HSE06, without phonons or spin–orbit coupling, but for the values that name the coupling", "program": "dft", "known_error": "In our tests on 150 semiconductors to which it gave 1 to 4 eV, HSE06 missed the measured gap by 0.3 eV on average, and was up to about 1 eV too narrow in ionic ones."}, "notes": ["Coordinates of k are in the reciprocal axes of the conventional cell."], "caution": "The crystal's structure or ground state is in some doubt; see the notes after the results.", "values": {"band_gap_eV": 2.84, "gap_type": "indirect", "valence_top_at": "zone-boundary point k = (0.5, 0.5, 0)", "conduction_bottom_at": "Γ", "least_direct_gap_eV": 3.0, "least_direct_gap_at": "Γ", "band_gap_with_spin_orbit_eV": 2.84}, "structure": {"cell": {"a": 7.284, "b": 6.427, "c": 10.209, "beta": 94.16}, "sites": [["Sr", "4e", 0.0583, 0.141, 0.1512], ["Sr", "4e", 0.3567, 0.7028, 0.7998], ["Sr", "4e", 0.362, 0.1996, 0.9299], ["Al", "4e", 0.1551, 0.5854, 0.0605], ["N", "4e", 0.1, 0.0426, 0.3908], ["N", "4e", 0.2505, 0.6384, 0.5333], ["N", "4e", 0.3224, 0.0661, 0.6784]], "relaxed_in": "r²SCAN", "starting_structure": "a guess, made by putting other elements into another crystal's structure, and relaxing or resizing it with learned potentials"}, "ground_state": {"method": "r²SCAN", "program": "dft", "energy_above_hull_meV_per_atom": 14, "band_gap_eV": 2.34, "magnetic_order": "none"}, "notes_on_the_results": {"notes": ["Spin–orbit coupling doesn't change the gap in r²SCAN on this structure, and so is taken not to change HSE06's.", "The remaining notes are on the crystal's structure and ground state.", "Learned potentials relaxed some other structures of this formula and put them higher, and DFT didn't calculate them, so one may still be lower."]}, "run_times": {"this_property": ["HSE06 single point with band energies (28 atoms, 24 k-points, bands at 7 k-points): 52 s on 16 vCPUs (AMD EPYC).", "r²SCAN+SOC single point with band energies (28 atoms, 24 k-points, with a search for the band edges over many further k-points): 32 s on 16 vCPUs (AMD EPYC).", "Together these used 22 vCPU-minutes.", "Of these, the runs added for a study of the band edges with spin–orbit coupling (methods run: r²SCAN+SOC) used 8.5 vCPU-minutes.", "A calculation may also rest on runs that weren't added for it."]}}